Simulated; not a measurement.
{"material": "C2/m HgCdO₂(100) on Pmc2₁ ScAlN₂(010) [wurtzite (10-10)]", "family": "junctions of semiconductors and insulators", "design": {"substrate": "ScAlN2", "film": "HgCdO2", "fit": 1}, "method": "One abrupt interface between two stoichiometric slabs in vacuum, at 0 K, with the film strained to the substrate. Indices are on the axes of each space group's standard setting. Each crystal was relaxed beforehand in r²SCAN+rVV10 in VASP. The learned potential PET-MAD ranked its faces and endings, and with D3 chose the arrangement, and but for magnetic metals and some other magnets set the film's thinning and inner displacements and each slab's far face, which DFT holds as they are. r²SCAN+rVV10 in our DFT code (PAW, 480 eV, dipole correction) relaxed up to 6 Å on each side of the interface, and the same atoms of each slab alone, for up to three pairs of endings. The values are those of the pair with the highest work of separation less the cost of its two cuts, which is the potential's less what the bare slabs gain in DFT. Band edges are those of the unstrained bulk crystals in HSE06, plus any spin–orbit shift from r²SCAN in VASP, lined up by the atoms' potentials in each slab's middle, and followed to the interface along any field there.", "check_against_measurements": {"summary": "The valence offsets were compared with published measurements on 103 pairs, whatever face was measured, and the conduction offsets on 40, many of them derived from measured gaps. They were 0.91 and 0.93 eV off (root mean square). Half of the valence offsets were within 0.38 eV, but 19 missed by over 1 eV, and the worst by 3.9 eV. Sorted afterwards, those with a face that is said to be made neutral by a partly filled plane, or with a warning of a field, did no better than predicting no change, and those with a gap of over 6 eV were about 1.2 eV off. The work and the dipole are unchecked. About a fifth of the library was added after this comparison: most of its magnets, ordered alloys and semimetals, every crystal of over 24 atoms, and those with Pr, Nd or a noble gas.", "properties": {"valence offset": {"bar": "missed, with a mean error in a change of 0.92 eV, against a bar of 0.35 and 1.76 for predicting no change", "least_change_taken_as_resolved": "0.95 eV"}, "conduction offset": {"bar": "missed, with a mean error in a change of 0.70 eV, against a bar of 0.35 and 1.42 for predicting no change", "least_change_taken_as_resolved": "0.95 eV"}}}, "known_limit": "Our DFT code often warns that a k-mesh, which is shifted off Γ, lacks the crystal's symmetry. For 107 bulk crystals with that warning, the HSE06 gaps were within 0.1 eV of VASP's. Its effect on the slabs is untested.", "warnings": ["Under this face, ScAlN₂'s ordered cell has planes with unlike shares of Sc and Al, where a random alloy's are alike. So its bare levels and the values belong to this ordering and ending, and needn't be the alloy's.", "ScAlN₂ is a small ordered cell, which stands for a crystal whose mixed atoms are usually disordered. Its gap and band edges may differ from a random one's by a few tenths of an eV.", "Nothing tests how far the two crystals would react in time, or whether this interface could be grown. Other faces, endings or oxygen contents can give very different values."], "caution": "Some of these results are doubtful; see the notes after them.", "substrate": {"formula": "ScAlN2", "space_group": "Pmc2_1", "lattice_lengths_A": [3.322, 5.916, 4.934], "face": "(010)", "cells_in_the_ending": 1, "outer_planes_before_relaxing": "ScN, AlN at 1.0 Å, AlN at 2.8 Å", "on_the_relaxed_bare_face": "each element's outermost atom lies at a depth of 0.0 Å for Sc, 0.0 Å for N and 0.9 Å for Al", "hse06_gap_eV": 4.21, "r2scan_rvv10_gap_without_spin_orbit_coupling_eV": 3.37, "spin_orbit_coupling_included": false, "bare_ionisation_energy_eV": 4.51, "bare_electron_affinity_eV": 0.3}, "film": {"formula": "HgCdO2", "space_group": "C2/m", "lattice_lengths_A": [6.019, 3.463, 6.466], "face": "(100)", "cells_in_the_ending": 1, "outer_planes_before_relaxing": "O, HgCd at 0.7 Å, O at 1.4 Å, O at 2.9 Å", "on_the_relaxed_bare_face": "each element's outermost atom lies at a depth of 0.0 Å for O, 0.6 Å for Hg and 0.7 Å for Cd", "note": "The lattice lengths are the unstrained crystal's, and the bare levels the strained film's.", "hse06_gap_eV": 1.85, "r2scan_rvv10_gap_without_spin_orbit_coupling_eV": 0.79, "spin_orbit_coupling_included": true, "bare_ionisation_energy_eV": 6.52, "bare_electron_affinity_eV": 4.67}, "fit": "3 cells of HgCdO₂(100) on 4 of ScAlN₂(010), with [010] along [100], in 65.6 Å² and 224 atoms; the film is strained by +1.7% and −4.1% in the plane and +1.1% along its normal", "values": {"valence_offset_eV": -1.08, "conduction_offset_eV": -3.44, "work_of_separation_J_per_m2": 1.86, "shortest_distance_across_A": 2.09, "interface_dipole_eV": 0.93, "alignment": "staggered (type II), with the lower conduction edge in HgCdO₂ and the higher valence edge in ScAlN₂"}, "standard_errors": {"valence_offset_eV": 0.2, "conduction_offset_eV": 0.2, "interface_dipole_eV": 0.2}, "definitions": {"valence_offset_eV": "The film's valence edge less the substrate's.", "conduction_offset_eV": "The film's conduction edge less the substrate's.", "work_of_separation_J_per_m2": "The energy to part the interface into two relaxed slabs, with the film still strained.", "shortest_distance_across_A": "The shortest distance between an atom of the substrate and one of the film.", "interface_dipole_eV": "How far joining raises the film's levels against the substrate's, from where a common vacuum level puts them.", "standard_errors": "Rough allowances for tied endings, a field in a slab, charge in r²SCAN's bands or a semimetal's gap on the k-mesh. They aren't statistical, and leave out the method's own error."}, "search": ["the learned potential PET-MAD, with D3's dispersion, relaxed 32 placings, and has a work of separation of 1.96 J/m² for this one", "ScAlN₂ ends, before relaxing and in one cell of its face, in ScN, AlN at 1.0 Å, AlN at 2.8 Å", "HgCdO₂ ends, before relaxing and in one cell of its face, in O, HgCd at 0.7 Å, O at 1.4 Å, O at 2.9 Å", "ScAlN₂'s indices are on its ordered cell's axes, and its (010) is the (10-10) face of its parent wurtzite"], "other_endings": [], "bonding": "shortest distance across 2.09 Å (Hg–N, the film's atom first); contacts within 1.17 times their covalent radii and 0.7 Å of both atoms' shortest: Hg–N 1.5 per nm² at 2.09 Å, O–Sc 12.2 per nm² at 2.19–2.73 Å, Cd–N 1.5 per nm² at 2.19 Å", "structure": {"cell_A": [[3.322, 0.0, 0.0], [0.0, 19.736, 0.0], [0.0, 0.0, 60.48]], "symbols": "Sc N Al N N Al N Sc Sc N Al N N Al N Sc Sc N Al N N Al N Sc Sc N Al N N Al N Sc Sc N Al N N Al N Sc Sc N Al N N Al N Sc Sc N Al N N Al N Sc Sc N Al N N Al N Sc Sc N Al N N Al N Sc Sc N Al N N Al N Sc Sc N Al N N Al N Sc Sc N Al N N Al N Sc Sc N Al N N Al N Sc Sc N Al N N Al N Sc Sc N Al N N Al N Sc Sc N Al N N Al N Sc O Hg Cd O O Hg Cd O O Hg Cd O O Hg Cd O O Hg Cd O O Hg Cd O O Hg Cd O O Hg Cd O O Hg Cd O O Hg Cd O O Hg Cd O O Hg Cd O O Hg Cd O O Hg Cd O O Hg Cd O O Hg Cd O O Hg Cd O O Hg Cd O O Hg Cd O O Hg Cd O O Hg Cd O O Hg Cd O O Hg Cd O O Hg Cd O", "substrate_atoms": 128, "positions_from_the_learned_potential_A": [[3.32, 19.7, 7.58], [3.32, 2.86, 7.61], [1.65, 2.43, 8.44], [1.65, 0.51, 8.59], [1.66, 2.97, 10.26], [1.66, 4.84, 10.38], [3.32, 0.31, 11.28], [3.32, 2.47, 11.33], [0.0, 0.0, 13.4], [0.0, 2.77, 13.45], [1.66, 2.38, 14.37], [1.66, 0.5, 14.49], [1.66, 2.96, 16.15], [1.66, 4.84, 16.26], [0.0, 0.31, 17.19], [0.0, 2.47, 17.24], [0.0, 0.0, 19.31], [0.0, 2.77, 19.36], [1.66, 2.38, 20.29], [1.66, 0.5, 20.41], [1.66, 2.96, 22.06], [1.66, 4.84, 22.18], [0.0, 0.31, 23.11], [0.0, 2.47, 23.15], [3.31, 19.71, 25.2], [0.01, 2.78, 25.28], [1.67, 2.38, 26.22], [1.65, 0.49, 26.25], [1.68, 2.93, 28.02], [1.71, 4.82, 28.08], [3.3, 0.16, 28.84], [0.04, 2.2, 29.1], [3.32, 4.9, 7.58], [3.32, 7.8, 7.61], [1.65, 7.37, 8.44], [1.65, 5.45, 8.59], [1.66, 7.9, 10.26], [1.66, 9.78, 10.38], [3.32, 5.24, 11.28], [3.32, 7.41, 11.33], [0.0, 4.94, 13.4], [0.0, 7.71, 13.45], [1.66, 7.31, 14.37], [1.66, 5.43, 14.49], [1.66, 7.9, 16.15], [1.66, 9.78, 16.26], [0.0, 5.24, 17.19], [0.0, 7.4, 17.24], [0.0, 4.94, 19.31], [0.0, 7.71, 19.36], [1.66, 7.31, 20.29], [1.66, 5.43, 20.41], [1.66, 7.9, 22.06], [1.66, 9.78, 22.18], [0.0, 5.24, 23.11], [0.0, 7.4, 23.15], [0.03, 4.96, 25.23], [0.01, 7.68, 25.25], [1.67, 7.34, 26.22], [1.69, 5.44, 26.32], [1.66, 8.03, 27.92], [1.65, 9.93, 28.11], [0.06, 5.4, 28.91], [0.02, 7.66, 29.14], [3.32, 9.84, 7.58], [3.32, 12.73, 7.61], [1.65, 12.3, 8.44], [1.65, 10.38, 8.59], [1.66, 12.84, 10.26], [1.66, 14.71, 10.38], [3.32, 10.18, 11.28], [3.32, 12.34, 11.33], [0.0, 9.87, 13.4], [0.0, 12.64, 13.45], [1.66, 12.24, 14.37], [1.66, 10.36, 14.49], [1.66, 12.83, 16.15], [1.66, 14.71, 16.26], [0.0, 10.18, 17.19], [0.0, 12.34, 17.24], [0.0, 9.87, 19.31], [0.0, 12.64, 19.36], [1.66, 12.24, 20.29], [1.66, 10.36, 20.41], [1.66, 12.83, 22.06], [1.66, 14.71, 22.18], [0.0, 10.18, 23.11], [0.0, 12.34, 23.15], [3.32, 9.88, 25.24], [3.31, 12.67, 25.24], [1.65, 12.3, 26.18], [1.66, 10.43, 26.28], [1.64, 12.9, 27.93], [1.63, 14.79, 28.15], [3.31, 10.33, 29.0], [3.3, 12.45, 29.09], [3.32, 14.77, 7.58], [3.32, 17.66, 7.61], [1.65, 17.23, 8.44], [1.65, 15.31, 8.59], [1.66, 17.77, 10.26], [1.66, 19.65, 10.38], [3.32, 15.11, 11.28], [3.32, 17.27, 11.33], [0.0, 14.8, 13.4], [0.0, 17.58, 13.45], [1.66, 17.18, 14.37], [1.66, 15.3, 14.49], [1.66, 17.77, 16.15], [1.66, 19.64, 16.26], [0.0, 15.11, 17.19], [0.0, 17.27, 17.24], [0.0, 14.8, 19.31], [0.0, 17.58, 19.36], [1.66, 17.18, 20.29], [1.66, 15.3, 20.41], [1.66, 17.77, 22.06], [1.66, 19.64, 22.18], [0.0, 15.11, 23.11], [0.0, 17.27, 23.15], [3.3, 14.81, 25.23], [3.3, 17.54, 25.25], [1.64, 17.14, 26.21], [1.64, 15.27, 26.33], [1.63, 17.64, 27.97], [1.64, 19.49, 27.96], [3.29, 15.17, 29.11], [3.29, 17.34, 29.28], [3.04, 9.3, 52.9], [3.05, 11.18, 52.36], [1.38, 8.0, 52.25], [3.05, 6.5, 51.8], [1.38, 8.33, 50.01], [1.38, 10.18, 49.36], [3.04, 6.89, 49.46], [1.38, 12.05, 48.73], [3.04, 7.47, 47.25], [3.04, 9.29, 46.48], [1.38, 6.0, 46.48], [3.04, 11.1, 45.71], [1.37, 6.71, 44.3], [1.38, 8.53, 43.54], [3.04, 11.81, 43.54], [1.38, 10.34, 42.77], [3.04, 5.94, 41.36], [3.04, 7.76, 40.59], [1.38, 11.05, 40.59], [3.04, 9.57, 39.82], [1.37, 11.76, 38.41], [1.38, 7.0, 37.65], [3.04, 10.28, 37.64], [1.38, 8.81, 36.87], [3.14, 11.03, 35.35], [3.03, 6.01, 34.75], [1.49, 9.43, 34.79], [3.15, 7.89, 34.19], [1.5, 9.65, 32.62], [0.62, 5.08, 30.88], [3.17, 8.24, 32.03], [1.56, 7.48, 30.67], [3.04, 15.87, 52.9], [3.05, 17.76, 52.36], [1.38, 14.58, 52.25], [3.05, 13.08, 51.8], [1.38, 14.91, 50.01], [1.38, 16.76, 49.36], [3.04, 13.46, 49.46], [1.38, 18.63, 48.73], [3.04, 14.05, 47.25], [3.04, 15.87, 46.48], [1.38, 12.58, 46.48], [3.04, 17.68, 45.71], [1.37, 13.29, 44.3], [1.38, 15.1, 43.54], [3.04, 18.39, 43.54], [1.38, 16.92, 42.77], [3.04, 12.52, 41.36], [3.04, 14.34, 40.59], [1.38, 17.63, 40.59], [3.04, 16.15, 39.82], [1.37, 18.34, 38.41], [1.38, 13.57, 37.65], [3.04, 16.86, 37.64], [1.38, 15.39, 36.87], [3.08, 17.33, 35.14], [3.13, 12.77, 34.41], [1.44, 15.87, 34.65], [3.13, 14.64, 33.51], [1.62, 17.53, 30.79], [1.54, 11.34, 31.67], [3.22, 14.75, 31.28], [1.58, 13.08, 30.71], [3.04, 2.72, 52.9], [3.05, 4.6, 52.36], [1.38, 1.42, 52.25], [3.05, 19.66, 51.8], [1.38, 1.75, 50.01], [1.38, 3.61, 49.36], [3.04, 0.31, 49.46], [1.38, 5.47, 48.73], [3.04, 0.89, 47.25], [3.04, 2.71, 46.48], [1.38, 19.16, 46.48], [3.04, 4.53, 45.71], [1.37, 0.13, 44.3], [1.38, 1.95, 43.54], [3.04, 5.23, 43.54], [1.38, 3.76, 42.77], [3.04, 19.1, 41.36], [3.04, 1.18, 40.59], [1.38, 4.47, 40.59], [3.04, 3.0, 39.82], [1.37, 5.18, 38.41], [1.38, 0.42, 37.65], [3.04, 3.7, 37.64], [1.38, 2.23, 36.87], [2.9, 4.16, 35.42], [3.0, 19.21, 34.49], [1.24, 2.8, 34.79], [2.92, 1.4, 33.97], [1.16, 4.25, 32.71], [1.47, 19.55, 31.02], [2.84, 2.76, 32.23], [1.32, 1.91, 30.86]], "relaxed_positions_A": [[3.32, 19.7, 7.58], [3.32, 2.86, 7.61], [1.65, 2.43, 8.44], [1.65, 0.51, 8.59], [1.66, 2.97, 10.26], [1.66, 4.84, 10.38], [3.32, 0.31, 11.28], [3.32, 2.47, 11.33], [0.0, 0.0, 13.4], [0.0, 2.77, 13.45], [1.66, 2.38, 14.37], [1.66, 0.5, 14.49], [1.66, 2.96, 16.15], [1.66, 4.84, 16.26], [0.0, 0.31, 17.19], [0.0, 2.47, 17.24], [0.0, 0.0, 19.31], [0.0, 2.77, 19.36], [1.66, 2.38, 20.29], [1.66, 0.5, 20.41], [1.66, 2.96, 22.06], [1.66, 4.84, 22.18], [0.0, 0.31, 23.11], [0.0, 2.47, 23.15], [3.32, 19.71, 25.2], [0.01, 2.79, 25.29], [1.67, 2.37, 26.22], [1.65, 0.48, 26.25], [1.68, 2.9, 28.03], [1.71, 4.8, 28.07], [3.3, 0.16, 28.85], [0.04, 2.19, 29.1], [3.32, 4.9, 7.58], [3.32, 7.8, 7.61], [1.65, 7.37, 8.44], [1.65, 5.45, 8.59], [1.66, 7.9, 10.26], [1.66, 9.78, 10.38], [3.32, 5.24, 11.28], [3.32, 7.41, 11.33], [0.0, 4.94, 13.4], [0.0, 7.71, 13.45], [1.66, 7.31, 14.37], [1.66, 5.43, 14.49], [1.66, 7.9, 16.15], [1.66, 9.78, 16.26], [0.0, 5.24, 17.19], [0.0, 7.4, 17.24], [0.0, 4.94, 19.31], [0.0, 7.71, 19.36], [1.66, 7.31, 20.29], [1.66, 5.43, 20.41], [1.66, 7.9, 22.06], [1.66, 9.78, 22.18], [0.0, 5.24, 23.11], [0.0, 7.4, 23.15], [0.03, 4.96, 25.23], [0.02, 7.7, 25.26], [1.68, 7.34, 26.22], [1.7, 5.44, 26.34], [1.66, 8.01, 27.94], [1.66, 9.91, 28.14], [0.06, 5.37, 28.92], [0.02, 7.6, 29.13], [3.32, 9.84, 7.58], [3.32, 12.73, 7.61], [1.65, 12.3, 8.44], [1.65, 10.38, 8.59], [1.66, 12.84, 10.26], [1.66, 14.71, 10.38], [3.32, 10.18, 11.28], [3.32, 12.34, 11.33], [0.0, 9.87, 13.4], [0.0, 12.64, 13.45], [1.66, 12.24, 14.37], [1.66, 10.36, 14.49], [1.66, 12.83, 16.15], [1.66, 14.71, 16.26], [0.0, 10.18, 17.19], [0.0, 12.34, 17.24], [0.0, 9.87, 19.31], [0.0, 12.64, 19.36], [1.66, 12.24, 20.29], [1.66, 10.36, 20.41], [1.66, 12.83, 22.06], [1.66, 14.71, 22.18], [0.0, 10.18, 23.11], [0.0, 12.34, 23.15], [3.32, 9.88, 25.24], [3.31, 12.66, 25.25], [1.65, 12.3, 26.19], [1.66, 10.42, 26.31], [1.64, 12.91, 27.94], [1.63, 14.8, 28.14], [3.32, 10.35, 29.03], [3.3, 12.48, 29.09], [3.32, 14.77, 7.58], [3.32, 17.66, 7.61], [1.65, 17.23, 8.44], [1.65, 15.31, 8.59], [1.66, 17.77, 10.26], [1.66, 19.65, 10.38], [3.32, 15.11, 11.28], [3.32, 17.27, 11.33], [0.0, 14.8, 13.4], [0.0, 17.58, 13.45], [1.66, 17.18, 14.37], [1.66, 15.3, 14.49], [1.66, 17.77, 16.15], [1.66, 19.64, 16.26], [0.0, 15.11, 17.19], [0.0, 17.27, 17.24], [0.0, 14.8, 19.31], [0.0, 17.58, 19.36], [1.66, 17.18, 20.29], [1.66, 15.3, 20.41], [1.66, 17.77, 22.06], [1.66, 19.64, 22.18], [0.0, 15.11, 23.11], [0.0, 17.27, 23.15], [3.3, 14.81, 25.23], [3.3, 17.55, 25.26], [1.64, 17.14, 26.21], [1.64, 15.27, 26.32], [1.63, 17.64, 27.97], [1.64, 19.5, 27.96], [3.29, 15.17, 29.1], [3.29, 17.36, 29.27], [3.05, 9.23, 52.86], [3.05, 11.11, 52.32], [1.39, 7.93, 52.21], [3.05, 6.43, 51.76], [1.39, 8.26, 49.97], [1.39, 10.11, 49.32], [3.05, 6.82, 49.42], [1.39, 11.98, 48.69], [3.04, 7.4, 47.21], [3.04, 9.22, 46.44], [1.38, 5.93, 46.44], [3.05, 11.03, 45.67], [1.38, 6.64, 44.26], [1.38, 8.46, 43.5], [3.05, 11.74, 43.5], [1.39, 10.27, 42.73], [3.04, 5.87, 41.32], [3.04, 7.69, 40.55], [1.38, 10.98, 40.55], [3.05, 9.51, 39.78], [1.38, 11.69, 38.37], [1.38, 6.93, 37.61], [3.05, 10.21, 37.6], [1.39, 8.74, 36.83], [3.11, 10.99, 35.34], [3.03, 5.97, 34.71], [1.46, 9.4, 34.76], [3.13, 7.87, 34.17], [1.47, 9.64, 32.6], [0.62, 5.08, 30.9], [3.15, 8.24, 32.01], [1.53, 7.42, 30.71], [3.05, 15.8, 52.86], [3.05, 17.69, 52.32], [1.39, 14.51, 52.21], [3.05, 13.01, 51.76], [1.39, 14.84, 49.97], [1.39, 16.69, 49.32], [3.05, 13.39, 49.42], [1.39, 18.56, 48.69], [3.04, 13.98, 47.21], [3.04, 15.8, 46.44], [1.38, 12.51, 46.44], [3.05, 17.61, 45.67], [1.38, 13.22, 44.26], [1.38, 15.03, 43.5], [3.05, 18.32, 43.5], [1.39, 16.85, 42.73], [3.04, 12.45, 41.32], [3.04, 14.27, 40.55], [1.38, 17.56, 40.55], [3.05, 16.08, 39.78], [1.38, 18.27, 38.37], [1.38, 13.5, 37.61], [3.05, 16.79, 37.6], [1.39, 15.32, 36.83], [3.08, 17.32, 35.16], [3.12, 12.75, 34.39], [1.44, 15.87, 34.6], [3.13, 14.63, 33.51], [1.62, 17.56, 30.81], [1.53, 11.33, 31.62], [3.22, 14.77, 31.25], [1.58, 13.11, 30.72], [3.05, 2.65, 52.86], [3.05, 4.53, 52.32], [1.39, 1.35, 52.21], [3.05, 19.59, 51.76], [1.39, 1.69, 49.97], [1.39, 3.54, 49.32], [3.05, 0.24, 49.42], [1.39, 5.4, 48.69], [3.04, 0.82, 47.21], [3.04, 2.64, 46.44], [1.38, 19.09, 46.44], [3.05, 4.46, 45.67], [1.38, 0.06, 44.26], [1.38, 1.88, 43.5], [3.05, 5.16, 43.5], [1.39, 3.69, 42.73], [3.04, 19.03, 41.32], [3.04, 1.11, 40.55], [1.38, 4.4, 40.55], [3.05, 2.93, 39.78], [1.38, 5.11, 38.37], [1.38, 0.35, 37.61], [3.05, 3.63, 37.6], [1.39, 2.16, 36.83], [2.92, 4.13, 35.43], [3.0, 19.2, 34.47], [1.26, 2.8, 34.75], [2.94, 1.39, 33.95], [1.22, 4.28, 32.76], [1.47, 19.57, 31.03], [2.88, 2.79, 32.21], [1.32, 1.93, 30.9]], "largest_force_eV_per_A": 0.022}, "notes_on_the_results": {"warnings": ["The slab of ScAlN₂ carries a field, by which its levels are put 0.20 eV higher at the interface than in its middle. The values are less sure for that.", "In r²SCAN's narrower gaps the two crystals' bands overlap, so charge that passes between them may make the offsets too small.", "The joined cell has rearranged, moving an atom of O in HgCdO₂ by 1.9 Å, and another search could end elsewhere."]}, "run_times": ["structure search with the learned potential PET-MAD and D3 (224 atoms): 518 s on 16 vCPUs (AMD EPYC).", "r²SCAN+rVV10 potentials and edges of a bulk crystal in our DFT code, 2 runs (4 to 8 atoms): 4 s each on 16 vCPUs (AMD EPYC).", "HSE06 band edges of a bulk crystal in our DFT code, 2 runs (4 to 8 atoms): 5 to 6 s each on 16 vCPUs (AMD EPYC).", "r²SCAN+rVV10 relaxation of a slab in our DFT code, 3 runs (96 to 224 atoms): 143 to 1,501 s each on 16 vCPUs (AMD EPYC, Intel Xeon).", "r²SCAN+rVV10 single point of a slab in our DFT code (224 atoms): 291 s on 60 vCPUs (AMD EPYC).", "r²SCAN+rVV10 single point of a slab in our DFT code, 2 runs (96 to 128 atoms): 75 to 164 s each on 16 vCPUs (AMD EPYC)."]}